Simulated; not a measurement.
{"property": "how strain changes a point defect's energies", "host": "β-Ga2O3", "formula": "Ga2O3", "defect": "Tc on a site of Ga", "symbol": "Tc_Ga", "method": "Plane-wave PAW DFT, in a supercell of 170 sites with one k-point away from Γ, Gaussian smearing of 0.01 eV and no symmetry, at 0 K and without vibrations, dispersion or spin–orbit coupling. Each charge starts from its own lowest site, structure and spin, which a search of many sites, rebonded shapes and random moves had found in r²SCAN and HSE06, without strain. HSE06 relaxed the atoms to 0.005 eV/Å without strain, and to 0.01 at each strain of the series. DD-r²SCAN and r²SCAN each moved the atoms again, without strain. Each method has its own lattice and elastic constants, and its cutoff's middle is 510 eV in HSE06, 570 eV in DD-r²SCAN and 570 eV in r²SCAN. DD-r²SCAN is a dielectric-dependent global hybrid on r²SCAN, whose 26.5% of exact exchange is the inverse of r²SCAN's optical permittivity. G₀W₀ gives only the slope of the host's gap, on r²SCAN's orbitals and lattice and among 4×2×2 k-points, and warned that its gap or screening isn't converged. Each relaxed cell was searched for lower electronic states, with an open shell's net spin held. A strained one starts from the unstrained structure and magnetic order, so another form may come lower under strain. Dipoles come from the stress less the perfect supercell's, averaged over the defect's own symmetry. Charged formation energies have Kumagai and Oba's correction, with r²SCAN's static permittivity and its slope in the strain. Their dipoles take the band edge's own slope, in place of the program's estimated offset.", "known_error": "Against measurements, and as a share of their mean size, HSE06 missed the volumes of 12 dopants in Si, Ge, GaAs and diamond by 20% on average, the pressure shifts of 16 levels in Si, Ge, GaAs and InP by 19%, and the traceless dipoles of 6 defects in Si and diamond by 26%, with every clear sign right. Most of those levels' shifts are largely the band's own. No other host was checked, and so no oxide or nitride.", "definitions": "Strain and stress are positive in tension. The conventional cell's a lies along x and its b in the plane of x and y, and tensors are listed as xx, yy, zz, yz, xz and xy. The elastic dipole is minus the formation energy's slope in the strain, with the atoms' chemical potentials fixed. The relaxation volume is that energy's slope in the pressure, where 1 Å³ is 6.24 meV/GPa. It's the crystal's change of volume at a fixed number of sites. An atom's listed neighbours are only its nearest, and may leave out bonds that are over about a tenth longer. A charged defect's values depend on where its electrons go, and have the Fermi level tied to the valence band's top unless they name the conduction band. Where a strain splits either edge, dipoles and slopes take its mean, while the series takes the highest valence state and the lowest conduction one. Under biaxial strain the crystal is a film on the named plane with a free face, and under uniaxial stress a bar along the named direction with free sides, both by linear elasticity. The values hold only for the printed form and its copies under the host's symmetry. Any form on an unlike site or along an unlike bond wasn't strained, though it can lie close in energy and have slopes of the other sign.", "notes": ["By the search it can also take the charge +3, at which it wasn't strained.", "All the methods share a supercell and k-point that needn't have the host's symmetry. Where an unpaired electron has nearly equal orbitals to choose from, that can pick one or turn the dipole."], "host_crystal": {"space_group": "C2/m", "a_b_c_Å": {"HSE06": [12.279, 3.042, 5.808], "DD-r²SCAN": [12.163, 3.017, 5.77], "r²SCAN": [12.256, 3.04, 5.809]}, "β_in_HSE06_degrees": 103.8, "volume_per_atom_Å3": {"HSE06": 10.53, "DD-r²SCAN": 10.28, "r²SCAN": 10.51}, "bulk_modulus_GPa": {"HSE06": 181, "DD-r²SCAN": 197, "r²SCAN": 181}, "elastic_constants_in_HSE06_GPa": {"C11": 246, "C12": 127, "C13": 135, "C15": -19, "C22": 357, "C23": 81, "C25": 14, "C33": 358, "C35": 8, "C44": 52, "C46": 18, "C55": 76, "C66": 99}, "band_gap_eV": {"HSE06": 4.19, "DD-r²SCAN": 5.74, "r²SCAN": 3.02}, "gap_under_pressure_meV_per_GPa": {"HSE06": 46.3, "DD-r²SCAN": 44.7, "r²SCAN": 45.0, "G₀W₀": 53.8}, "dipole_to_add_per_unit_charge_for_the_conduction_band_in_HSE06_eV": [8.4, 7.8, 9.0, 0.0, -0.6, 0.0]}, "states": [{"charge": 2, "net_spin_μB": 2, "structure_in_HSE06": {"point_group_within_0.04_Å": "1", "in_words": "One Tc has 6 O at 1.84 to 2.05 Å, and lies on a site of Ga, which in the perfect crystal has 6 neighbours at a mean 2.00 Å. The largest moments, in μB, are 1.57 on Tc and 0.13 on O.", "nearest_atoms_Å": ["Tc 0.00 0.00 0.00", "O 0.28 1.40 -1.17", "O -1.89 -0.05 -0.30", "O 0.30 -1.52 -1.18", "O 1.86 -0.01 0.60", "O -0.18 -1.48 1.38", "O -0.18 1.49 1.39"]}, "Bader_charges_and_volumes_in_HSE06": "Tc +2.47 e and 9.4 Å³; the perfect host's Ga +2.01 e and 7.7 Å³; the perfect host's O -1.34 e and 12.4 Å³", "elastic_dipole_eV": {"HSE06": [1.7, 5.4, 5.2, 1.2, 0.0, 0.3], "r²SCAN": [1.7, 5.4, 5.6, 1.0, -0.2, 0.3]}, "relaxation_volume_Å3": {"HSE06": 3.3, "DD-r²SCAN": 3.5, "r²SCAN": 3.3}, "relaxation_volume_with_the_Fermi_level_at_the_conduction_band_Å3": {"HSE06": 18.1, "DD-r²SCAN": 17.8, "r²SCAN": 17.8}, "slopes_of_the_formation_energy": {"meV_per_%_of_biaxial_strain": {"(0 0 1)": {"HSE06": -39, "DD-r²SCAN": -49, "r²SCAN": -35}}, "meV_per_%_of_strain_under_uniaxial_stress": {"[1 0 0]": {"HSE06": 15, "DD-r²SCAN": 14, "r²SCAN": 18}}}}, {"charge": 1, "net_spin_μB": 3, "structure_in_HSE06": {"point_group_within_0.04_Å": "m", "in_words": "One Tc has 6 O at 1.97 to 2.05 Å, and lies on a site of Ga, which in the perfect crystal has 6 neighbours at a mean 2.00 Å. The largest moments, in μB, are 2.40 on Tc, 0.10 on O and 0.10 on O.", "nearest_atoms_Å": ["Tc 0.00 0.00 0.00", "O 0.31 1.53 -1.21", "O 0.32 -1.53 -1.21", "O -1.94 0.00 -0.40", "O 1.92 0.00 0.61", "O -0.16 -1.52 1.37", "O -0.16 1.52 1.37"]}, "Bader_charges_and_volumes_in_HSE06": "Tc +2.23 e and 10.3 Å³", "elastic_dipole_eV": {"HSE06": [3.1, 5.0, 4.2, 0.0, 0.7, 0.0], "DD-r²SCAN": [3.8, 6.0, 5.0, 0.0, 0.9, 0.0], "r²SCAN": [3.2, 5.4, 4.8, 0.0, 0.6, 0.0]}, "relaxation_volume_Å3": {"HSE06": 3.5, "DD-r²SCAN": 3.9, "r²SCAN": 3.8}, "relaxation_volume_with_the_Fermi_level_at_the_conduction_band_Å3": {"HSE06": 10.9, "DD-r²SCAN": 11.1, "r²SCAN": 11.0}, "slopes_of_the_formation_energy": {"meV_per_%_of_biaxial_strain": {"(0 0 1)": {"HSE06": -56, "DD-r²SCAN": -68, "r²SCAN": -57}}, "meV_per_%_of_strain_under_uniaxial_stress": {"[1 0 0]": {"HSE06": -5, "DD-r²SCAN": -8, "r²SCAN": -3}}}}, {"charge": 0, "net_spin_μB": 2, "structure_in_HSE06": {"point_group_within_0.04_Å": "m", "in_words": "One Tc has 6 O at 2.01 to 2.12 Å, and lies on a site of Ga, which in the perfect crystal has 6 neighbours at a mean 2.00 Å. The largest moments, in μB, are 1.66 on Tc.", "nearest_atoms_Å": ["Tc 0.00 0.00 0.00", "O -1.97 0.00 -0.42", "O 1.94 0.00 0.64", "O 0.35 1.60 -1.23", "O 0.35 -1.60 -1.23", "O -0.15 -1.61 1.37", "O -0.15 1.61 1.36"]}, "Bader_charges_and_volumes_in_HSE06": "Tc +1.78 e and 11.8 Å³", "elastic_dipole_eV": {"HSE06": [4.2, 7.5, 4.3, 0.0, 0.6, 0.0], "DD-r²SCAN": [5.0, 8.6, 5.3, 0.0, 0.7, 0.0], "r²SCAN": [4.5, 8.2, 4.6, 0.0, 0.6, 0.0]}, "relaxation_volume_Å3": {"HSE06": 4.6, "DD-r²SCAN": 5.0, "r²SCAN": 5.0}, "slopes_of_the_formation_energy": {"meV_per_%_of_biaxial_strain": {"(0 0 1)": {"HSE06": -92, "DD-r²SCAN": -104, "r²SCAN": -100}}, "meV_per_%_of_strain_under_uniaxial_stress": {"[1 0 0]": {"HSE06": -9, "DD-r²SCAN": -10, "r²SCAN": -8}}}}], "levels": [{"transition": "(+2/+1)", "above_the_valence_band_eV": {"HSE06": 0.86, "DD-r²SCAN": 1.23, "r²SCAN": 0.3}, "growth_of_its_distance_from_the_valence_band_meV_per_GPa": {"HSE06": 1, "DD-r²SCAN": 2, "r²SCAN": 3}, "growth_of_its_distance_from_the_conduction_band_meV_per_GPa": {"HSE06": 45, "DD-r²SCAN": 42, "r²SCAN": 42}}, {"transition": "(+1/0)", "above_the_valence_band_eV": {"HSE06": 3.54, "DD-r²SCAN": 4.31, "r²SCAN": 2.88}, "growth_of_its_distance_from_the_valence_band_meV_per_GPa": {"HSE06": 7, "DD-r²SCAN": 7, "r²SCAN": 8}, "growth_of_its_distance_from_the_conduction_band_meV_per_GPa": {"HSE06": 39, "DD-r²SCAN": 38, "r²SCAN": 38}}], "agreement_of_the_methods": "Each of the defect's volumes and slopes has 3 methods. Of the 13 that aren't close to zero, they agree on every sign, and their range is a median 10% of the largest size. They agree on the order of the charges' volumes.", "series_in_HSE06": {"hydrostatic_pressure": {"volume_change_%": [-1.5, 0.0, 1.5], "pressure_GPa": [2.8, 0.0, -2.63], "band_gap_eV": [4.316, 4.19, 4.065], "charge_+2": {"change_in_formation_energy_meV": [58, 0, -58], "the_same_at_the_conduction_band_meV": [310, 0, -309], "mean_distance_from_Tc_to_its_6_nearest_O_Å": [1.95, 1.956, 1.961]}, "charge_+1": {"change_in_formation_energy_meV": [62, 0, -59], "the_same_at_the_conduction_band_meV": [187, 0, -184], "mean_distance_from_Tc_to_its_6_nearest_O_Å": [2.001, 2.008, 2.014]}, "charge_0": {"change_in_formation_energy_meV": [79, 0, -76], "mean_distance_from_Tc_to_its_6_nearest_O_Å": [2.057, 2.065, 2.073]}, "(+2/+1)_above_the_valence_band_eV": [0.865, 0.861, 0.86], "(+1/0)_above_the_valence_band_eV": [3.56, 3.542, 3.525]}, "biaxial_strain_on_(0 0 1)": {"strain_%": [-2.0, -1.0, 0.0, 1.0, 2.0], "stress_GPa": [-7.17, -3.62, 0.0, 3.62, 7.17], "volume_change_per_unit_strain": 1.39, "band_gap_eV": [4.386, 4.293, 4.19, 4.038, 3.861], "rise_of_the_valence_top_beyond_its_mean_slope_meV": [-2, -1, 0, 41, 98], "charge_+2": {"change_in_formation_energy_meV": [62, 36, 0, 38, 103], "the_same_at_the_conduction_band_meV": [454, 242, 0, -266, -555], "mean_distance_from_Tc_to_its_6_nearest_O_Å": [1.945, 1.95, 1.956, 1.961, 1.966]}, "charge_+1": {"change_in_formation_energy_meV": [107, 55, 0, -16, -15], "the_same_at_the_conduction_band_meV": [303, 158, 0, -168, -344], "mean_distance_from_Tc_to_its_6_nearest_O_Å": [1.996, 2.002, 2.008, 2.014, 2.021]}, "charge_0": {"change_in_formation_energy_meV": [175, 90, 0, -93, -188], "mean_distance_from_Tc_to_its_6_nearest_O_Å": [2.051, 2.058, 2.065, 2.072, 2.079]}, "(+2/+1)_above_the_valence_band_eV": [0.906, 0.88, 0.861, 0.807, 0.743], "(+1/0)_above_the_valence_band_eV": [3.61, 3.577, 3.542, 3.465, 3.369]}, "uniaxial_stress_along_[1 0 0]": {"strain_%": [-1.0, 0.0, 1.0], "stress_GPa": [-1.6, 0.0, 1.59], "volume_change_per_unit_strain": 0.39, "band_gap_eV": [4.221, 4.19, 4.157], "charge_+2": {"change_in_formation_energy_meV": [-17, 0, 19], "the_same_at_the_conduction_band_meV": [44, 0, -47], "mean_distance_from_Tc_to_its_6_nearest_O_Å": [1.955, 1.956, 1.957]}, "charge_+1": {"change_in_formation_energy_meV": [5, 0, -2], "the_same_at_the_conduction_band_meV": [35, 0, -35], "mean_distance_from_Tc_to_its_6_nearest_O_Å": [2.006, 2.008, 2.009]}, "charge_0": {"change_in_formation_energy_meV": [9, 0, -8], "mean_distance_from_Tc_to_its_6_nearest_O_Å": [2.064, 2.065, 2.066]}, "(+2/+1)_above_the_valence_band_eV": [0.883, 0.861, 0.84], "(+1/0)_above_the_valence_band_eV": [3.547, 3.542, 3.536]}}, "run_times": ["HSE06 relaxation and search for lower states of the perfect supercell, in the DFT code (170 atoms): 29 s on one H200.", "HSE06 relaxation and search for lower states, in the DFT code, 3 runs (170 atoms): 35 to 59 s each on one H100.", "HSE06 relaxations and searches for lower states under strain of the perfect supercell, in the DFT code, 2 runs (170 atoms): 53 to 57 s each on one H200.", "HSE06 relaxations and searches for lower states under strain of the perfect supercell, in the DFT code (170 atoms): 91 s on one H100.", "HSE06 relaxations and searches for lower states under strain, in the DFT code, 3 runs (170 atoms): 227 to 337 s each on one H100.", "DD-r²SCAN relaxation and search for lower states of the perfect supercell, in the DFT code (170 atoms): 42 s on one H200.", "DD-r²SCAN relaxation and search for lower states, in the DFT code, 3 runs (170 atoms): 48 to 94 s each on one H100.", "r²SCAN relaxation and search for lower states of the perfect supercell, in the DFT code (170 atoms): 139 s on 8 vCPUs (AMD EPYC).", "r²SCAN relaxation and search for lower states, in the DFT code, 3 runs (170 atoms): 595 to 989 s each on 8 vCPUs (AMD EPYC, Intel Xeon)."]}